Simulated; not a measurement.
{"series": "On the (110) face of a rutile dioxide, COF₂ hands one F to a metal atom, while the rest of it bonds to an O atom", "what_changes": "the compound", "about": "These values are gathered from the members' own records, and the series may have further members that aren't given here. A pair of members is compared in the methods that have both. The methods disagree on it if two put it in opposite orders, each by more than any stated margin, and it's otherwise too close to tell if one is within that margin. Signs are counted likewise. A percentage is null where the mean size is within the margin. Agreement between methods doesn't show that they're right.", "quantities": [{"quantity": "the barrier from the lowest earlier minimum on the surface to the saddle, in eV", "methods_and_checks": ["A model of a step in thermal atomic layer etching. Materials and reagents are varied systematically, so this pair needn't be a known or workable etch. A star marks what is bound to the surface. Each gas is the one written molecule, though some would condense or form dimers, as those of Al and Ga do strongly. Plane-wave PAW DFT on slabs in the DFT code, with no zero-point terms. A learned potential proposed the structures, r²SCAN+rVV10 converged them, and any other method is a single point on those. This sort of step hasn't been checked against measurements on surfaces. RPBE has no dispersion term, so can put a state that dispersion binds, as it does a large adsorbed molecule, far too high. The methods' agreement is therefore also counted without it. A search with twice the effort and another seed led DFT to a highest saddle or a product over 0.1 eV lower in 8 of 28 repeated cases (by up to 1.19 eV), and to another sort of outcome in 3. On bare oxides alone, it found a lower one in 4 of 7. Products in which the halogen has also taken the site of one of the surface's O weren't sought, so the series leave out the few that turned up. "], "members": [{"member": "SnO₂", "note": "O* + COF₂ → O–COF* + F*. C goes to a bridging O that isn't bonded to that Sn atom. Another pose relaxed to a reacted state, so there may be an easier way. The C–O bond is already made at the path's start, so its saddle is only a later part's, and an earlier one may lie higher. Its own record lists a doubt.", "r²SCAN+rVV10": 0.79, "HSE06-D3(BJ)": 0.96, "rev-vdW-DF2": 0.69, "RPBE": 0.8, "ωB97M-V": 0.89}, {"member": "TiO₂", "note": "O* + COF₂ → O–COF* + F*. C goes to a bridging O that isn't bonded to that Ti atom. Its own record lists a doubt.", "r²SCAN+rVV10": 0.87, "HSE06-D3(BJ)": 1.0, "rev-vdW-DF2": 0.82, "RPBE": 0.93, "ωB97M-V": 0.97}], "agreement": {"margin": 0.03, "all methods but RPBE": {"on_each_member's_sign": {"agree": 2, "disagree": 0}, "on_each_pair's_order": {"agree": 1, "disagree": 0}}, "all methods": {"on_each_member's_sign": {"agree": 2, "disagree": 0}, "on_each_pair's_order": {"agree": 1, "disagree": 0}}, "HSE06-D3(BJ) against r²SCAN+rVV10": {"on_each_member's_sign": {"agree": 2, "disagree": 0}, "on_each_pair's_order": {"agree": 1, "disagree": 0}, "mean_difference": 0.15, "mean_absolute_difference_as_percent_of_the_mean_size": 18.1, "mean_absolute_difference_in_changes_between_members_as_percent_of_their_mean_size": 50.0}, "rev-vdW-DF2 against r²SCAN+rVV10": {"on_each_member's_sign": {"agree": 2, "disagree": 0}, "on_each_pair's_order": {"agree": 1, "disagree": 0}, "mean_difference": -0.075, "mean_absolute_difference_as_percent_of_the_mean_size": 9.0, "mean_absolute_difference_in_changes_between_members_as_percent_of_their_mean_size": 62.5}, "ωB97M-V against r²SCAN+rVV10": {"on_each_member's_sign": {"agree": 2, "disagree": 0}, "on_each_pair's_order": {"agree": 1, "disagree": 0}, "mean_difference": 0.1, "mean_absolute_difference_as_percent_of_the_mean_size": 12.0, "mean_absolute_difference_in_changes_between_members_as_percent_of_their_mean_size": 0.0}, "RPBE against r²SCAN+rVV10": {"on_each_member's_sign": {"agree": 2, "disagree": 0}, "on_each_pair's_order": {"agree": 1, "disagree": 0}, "mean_difference": 0.035, "mean_absolute_difference_as_percent_of_the_mean_size": 4.2, "mean_absolute_difference_in_changes_between_members_as_percent_of_their_mean_size": 62.5}}}, {"quantity": "the largest rise on the whole way from the reactants to the products, any desorption included, in eV", "methods_and_checks": ["A model of a step in thermal atomic layer etching. Materials and reagents are varied systematically, so this pair needn't be a known or workable etch. A star marks what is bound to the surface. Each gas is the one written molecule, though some would condense or form dimers, as those of Al and Ga do strongly. Plane-wave PAW DFT on slabs in the DFT code, with no zero-point terms. A learned potential proposed the structures, r²SCAN+rVV10 converged them, and any other method is a single point on those. This sort of step hasn't been checked against measurements on surfaces. RPBE has no dispersion term, so can put a state that dispersion binds, as it does a large adsorbed molecule, far too high. The methods' agreement is therefore also counted without it. A search with twice the effort and another seed led DFT to a highest saddle or a product over 0.1 eV lower in 8 of 28 repeated cases (by up to 1.19 eV), and to another sort of outcome in 3. On bare oxides alone, it found a lower one in 4 of 7. Products in which the halogen has also taken the site of one of the surface's O weren't sought, so the series leave out the few that turned up. "], "members": [{"member": "SnO₂", "note": "O* + COF₂ → O–COF* + F*. C goes to a bridging O that isn't bonded to that Sn atom. Another pose relaxed to a reacted state, so there may be an easier way. The C–O bond is already made at the path's start, so its saddle is only a later part's, and an earlier one may lie higher. Its own record lists a doubt.", "r²SCAN+rVV10": 0.79, "HSE06-D3(BJ)": 0.96, "rev-vdW-DF2": 0.69, "RPBE": 0.8, "ωB97M-V": 0.89}, {"member": "TiO₂", "note": "O* + COF₂ → O–COF* + F*. C goes to a bridging O that isn't bonded to that Ti atom. Its own record lists a doubt.", "r²SCAN+rVV10": 0.87, "HSE06-D3(BJ)": 1.0, "rev-vdW-DF2": 0.82, "RPBE": 0.93, "ωB97M-V": 0.97}], "agreement": {"margin": 0.03, "all methods but RPBE": {"on_each_member's_sign": {"agree": 2, "disagree": 0}, "on_each_pair's_order": {"agree": 1, "disagree": 0}}, "all methods": {"on_each_member's_sign": {"agree": 2, "disagree": 0}, "on_each_pair's_order": {"agree": 1, "disagree": 0}}, "HSE06-D3(BJ) against r²SCAN+rVV10": {"on_each_member's_sign": {"agree": 2, "disagree": 0}, "on_each_pair's_order": {"agree": 1, "disagree": 0}, "mean_difference": 0.15, "mean_absolute_difference_as_percent_of_the_mean_size": 18.1, "mean_absolute_difference_in_changes_between_members_as_percent_of_their_mean_size": 50.0}, "rev-vdW-DF2 against r²SCAN+rVV10": {"on_each_member's_sign": {"agree": 2, "disagree": 0}, "on_each_pair's_order": {"agree": 1, "disagree": 0}, "mean_difference": -0.075, "mean_absolute_difference_as_percent_of_the_mean_size": 9.0, "mean_absolute_difference_in_changes_between_members_as_percent_of_their_mean_size": 62.5}, "ωB97M-V against r²SCAN+rVV10": {"on_each_member's_sign": {"agree": 2, "disagree": 0}, "on_each_pair's_order": {"agree": 1, "disagree": 0}, "mean_difference": 0.1, "mean_absolute_difference_as_percent_of_the_mean_size": 12.0, "mean_absolute_difference_in_changes_between_members_as_percent_of_their_mean_size": 0.0}, "RPBE against r²SCAN+rVV10": {"on_each_member's_sign": {"agree": 2, "disagree": 0}, "on_each_pair's_order": {"agree": 1, "disagree": 0}, "mean_difference": 0.035, "mean_absolute_difference_as_percent_of_the_mean_size": 4.2, "mean_absolute_difference_in_changes_between_members_as_percent_of_their_mean_size": 62.5}}}, {"quantity": "the saddle's energy from the gas, in eV", "methods_and_checks": ["A model of a step in thermal atomic layer etching. Materials and reagents are varied systematically, so this pair needn't be a known or workable etch. A star marks what is bound to the surface. Each gas is the one written molecule, though some would condense or form dimers, as those of Al and Ga do strongly. Plane-wave PAW DFT on slabs in the DFT code, with no zero-point terms. A learned potential proposed the structures, r²SCAN+rVV10 converged them, and any other method is a single point on those. This sort of step hasn't been checked against measurements on surfaces. RPBE has no dispersion term, so can put a state that dispersion binds, as it does a large adsorbed molecule, far too high. The methods' agreement is therefore also counted without it. A search with twice the effort and another seed led DFT to a highest saddle or a product over 0.1 eV lower in 8 of 28 repeated cases (by up to 1.19 eV), and to another sort of outcome in 3. On bare oxides alone, it found a lower one in 4 of 7. Products in which the halogen has also taken the site of one of the surface's O weren't sought, so the series leave out the few that turned up. "], "members": [{"member": "SnO₂", "note": "O* + COF₂ → O–COF* + F*. C goes to a bridging O that isn't bonded to that Sn atom. Another pose relaxed to a reacted state, so there may be an easier way. The C–O bond is already made at the path's start, so its saddle is only a later part's, and an earlier one may lie higher. Its own record lists a doubt.", "r²SCAN+rVV10": -0.95, "HSE06-D3(BJ)": -0.67, "rev-vdW-DF2": -0.62, "RPBE": 0.37, "ωB97M-V": -0.9}, {"member": "TiO₂", "note": "O* + COF₂ → O–COF* + F*. C goes to a bridging O that isn't bonded to that Ti atom. Its own record lists a doubt.", "r²SCAN+rVV10": -0.4, "HSE06-D3(BJ)": -0.22, "rev-vdW-DF2": -0.15, "RPBE": 0.93, "ωB97M-V": -0.31}], "agreement": {"margin": 0.03, "all methods but RPBE": {"on_each_member's_sign": {"agree": 2, "disagree": 0}, "on_each_pair's_order": {"agree": 1, "disagree": 0}}, "all methods": {"on_each_member's_sign": {"agree": 0, "disagree": 2}, "on_each_pair's_order": {"agree": 1, "disagree": 0}}, "HSE06-D3(BJ) against r²SCAN+rVV10": {"on_each_member's_sign": {"agree": 2, "disagree": 0}, "on_each_pair's_order": {"agree": 1, "disagree": 0}, "mean_difference": 0.23, "mean_absolute_difference_as_percent_of_the_mean_size": 34.1, "mean_absolute_difference_in_changes_between_members_as_percent_of_their_mean_size": 18.2}, "rev-vdW-DF2 against r²SCAN+rVV10": {"on_each_member's_sign": {"agree": 2, "disagree": 0}, "on_each_pair's_order": {"agree": 1, "disagree": 0}, "mean_difference": 0.29, "mean_absolute_difference_as_percent_of_the_mean_size": 43.0, "mean_absolute_difference_in_changes_between_members_as_percent_of_their_mean_size": 14.5}, "ωB97M-V against r²SCAN+rVV10": {"on_each_member's_sign": {"agree": 2, "disagree": 0}, "on_each_pair's_order": {"agree": 1, "disagree": 0}, "mean_difference": 0.07, "mean_absolute_difference_as_percent_of_the_mean_size": 10.4, "mean_absolute_difference_in_changes_between_members_as_percent_of_their_mean_size": 7.3}, "RPBE against r²SCAN+rVV10": {"on_each_member's_sign": {"agree": 0, "disagree": 2}, "on_each_pair's_order": {"agree": 1, "disagree": 0}, "mean_difference": 1.32, "mean_absolute_difference_as_percent_of_the_mean_size": 196.3, "mean_absolute_difference_in_changes_between_members_as_percent_of_their_mean_size": 1.8}}}, {"quantity": "the adsorption energy, in eV", "methods_and_checks": ["A model of a step in thermal atomic layer etching. Materials and reagents are varied systematically, so this pair needn't be a known or workable etch. A star marks what is bound to the surface. Each gas is the one written molecule, though some would condense or form dimers, as those of Al and Ga do strongly. Plane-wave PAW DFT on slabs in the DFT code, with no zero-point terms. A learned potential proposed the structures, r²SCAN+rVV10 converged them, and any other method is a single point on those. This sort of step hasn't been checked against measurements on surfaces. RPBE has no dispersion term, so can put a state that dispersion binds, as it does a large adsorbed molecule, far too high. The methods' agreement is therefore also counted without it. A search with twice the effort and another seed led DFT to a highest saddle or a product over 0.1 eV lower in 8 of 28 repeated cases (by up to 1.19 eV), and to another sort of outcome in 3. On bare oxides alone, it found a lower one in 4 of 7. Products in which the halogen has also taken the site of one of the surface's O weren't sought, so the series leave out the few that turned up. "], "members": [{"member": "SnO₂", "note": "O* + COF₂ → O–COF* + F*. The gas is bound as an adduct, by its C to the surface's O. Its own record lists a doubt.", "r²SCAN+rVV10": -1.73, "HSE06-D3(BJ)": -1.64, "rev-vdW-DF2": -1.31, "RPBE": -0.43, "ωB97M-V": -1.79}, {"member": "TiO₂", "note": "O* + COF₂ → O–COF* + F*. The gas is bound as an adduct, by its C to the surface's O. Its own record lists a doubt.", "r²SCAN+rVV10": -1.27, "HSE06-D3(BJ)": -1.22, "rev-vdW-DF2": -0.97, "RPBE": 0.0, "ωB97M-V": -1.28}], "agreement": {"margin": 0.03, "all methods but RPBE": {"on_each_member's_sign": {"agree": 2, "disagree": 0}, "on_each_pair's_order": {"agree": 1, "disagree": 0}}, "all methods": {"on_each_member's_sign": {"agree": 1, "disagree": 0, "too_close_to_tell": 1}, "on_each_pair's_order": {"agree": 1, "disagree": 0}}, "HSE06-D3(BJ) against r²SCAN+rVV10": {"on_each_member's_sign": {"agree": 2, "disagree": 0}, "on_each_pair's_order": {"agree": 1, "disagree": 0}, "mean_difference": 0.07, "mean_absolute_difference_as_percent_of_the_mean_size": 4.7, "mean_absolute_difference_in_changes_between_members_as_percent_of_their_mean_size": 8.7}, "rev-vdW-DF2 against r²SCAN+rVV10": {"on_each_member's_sign": {"agree": 2, "disagree": 0}, "on_each_pair's_order": {"agree": 1, "disagree": 0}, "mean_difference": 0.36, "mean_absolute_difference_as_percent_of_the_mean_size": 24.0, "mean_absolute_difference_in_changes_between_members_as_percent_of_their_mean_size": 26.1}, "ωB97M-V against r²SCAN+rVV10": {"on_each_member's_sign": {"agree": 2, "disagree": 0}, "on_each_pair's_order": {"agree": 1, "disagree": 0}, "mean_difference": -0.035, "mean_absolute_difference_as_percent_of_the_mean_size": 2.3, "mean_absolute_difference_in_changes_between_members_as_percent_of_their_mean_size": 10.9}, "RPBE against r²SCAN+rVV10": {"on_each_member's_sign": {"agree": 1, "disagree": 0, "too_close_to_tell": 1}, "on_each_pair's_order": {"agree": 1, "disagree": 0}, "mean_difference": 1.29, "mean_absolute_difference_as_percent_of_the_mean_size": 85.7, "mean_absolute_difference_in_changes_between_members_as_percent_of_their_mean_size": 6.5}}}, {"quantity": "the reaction energy, in eV", "methods_and_checks": ["A model of a step in thermal atomic layer etching. Materials and reagents are varied systematically, so this pair needn't be a known or workable etch. A star marks what is bound to the surface. Each gas is the one written molecule, though some would condense or form dimers, as those of Al and Ga do strongly. Plane-wave PAW DFT on slabs in the DFT code, with no zero-point terms. A learned potential proposed the structures, r²SCAN+rVV10 converged them, and any other method is a single point on those. This sort of step hasn't been checked against measurements on surfaces. RPBE has no dispersion term, so can put a state that dispersion binds, as it does a large adsorbed molecule, far too high. The methods' agreement is therefore also counted without it. A search with twice the effort and another seed led DFT to a highest saddle or a product over 0.1 eV lower in 8 of 28 repeated cases (by up to 1.19 eV), and to another sort of outcome in 3. On bare oxides alone, it found a lower one in 4 of 7. Products in which the halogen has also taken the site of one of the surface's O weren't sought, so the series leave out the few that turned up. "], "members": [{"member": "SnO₂", "note": "O* + COF₂ → O–COF* + F*. Its own record lists a doubt.", "r²SCAN+rVV10": -2.64, "HSE06-D3(BJ)": -2.49, "rev-vdW-DF2": -2.18, "RPBE": -1.37, "ωB97M-V": -2.7}, {"member": "TiO₂", "note": "O* + COF₂ → O–COF* + F*. Its own record lists a doubt.", "r²SCAN+rVV10": -2.5, "HSE06-D3(BJ)": -2.37, "rev-vdW-DF2": -2.2, "RPBE": -1.28, "ωB97M-V": -2.52}], "agreement": {"margin": 0.03, "all methods but RPBE": {"on_each_member's_sign": {"agree": 2, "disagree": 0}, "on_each_pair's_order": {"agree": 0, "disagree": 0, "too_close_to_tell": 1}}, "all methods": {"on_each_member's_sign": {"agree": 2, "disagree": 0}, "on_each_pair's_order": {"agree": 0, "disagree": 0, "too_close_to_tell": 1}}, "HSE06-D3(BJ) against r²SCAN+rVV10": {"on_each_member's_sign": {"agree": 2, "disagree": 0}, "on_each_pair's_order": {"agree": 1, "disagree": 0}, "mean_difference": 0.14, "mean_absolute_difference_as_percent_of_the_mean_size": 5.4, "mean_absolute_difference_in_changes_between_members_as_percent_of_their_mean_size": 14.3}, "rev-vdW-DF2 against r²SCAN+rVV10": {"on_each_member's_sign": {"agree": 2, "disagree": 0}, "on_each_pair's_order": {"agree": 0, "disagree": 0, "too_close_to_tell": 1}, "mean_difference": 0.38, "mean_absolute_difference_as_percent_of_the_mean_size": 14.8, "mean_absolute_difference_in_changes_between_members_as_percent_of_their_mean_size": 114.3}, "ωB97M-V against r²SCAN+rVV10": {"on_each_member's_sign": {"agree": 2, "disagree": 0}, "on_each_pair's_order": {"agree": 1, "disagree": 0}, "mean_difference": -0.04, "mean_absolute_difference_as_percent_of_the_mean_size": 1.6, "mean_absolute_difference_in_changes_between_members_as_percent_of_their_mean_size": 28.6}, "RPBE against r²SCAN+rVV10": {"on_each_member's_sign": {"agree": 2, "disagree": 0}, "on_each_pair's_order": {"agree": 1, "disagree": 0}, "mean_difference": 1.25, "mean_absolute_difference_as_percent_of_the_mean_size": 48.4, "mean_absolute_difference_in_changes_between_members_as_percent_of_their_mean_size": 35.7}}}]}